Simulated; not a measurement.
{"formula": "Y4(Te4O10)(SO4)4", "space_group": "P-1", "property": "band gap", "method": {"name": "HSE06, without phonons or spin–orbit coupling, but for the values that name the coupling", "program": "dft", "known_error": "In our tests on crystals other than halides to which it gave 4 to 6 eV, HSE06 missed 14 measured band gaps by 0.4 eV on average, nearly always too narrow, and 28 edges of absorption by as much, either way."}, "notes": ["HSE06's band edges were sought on its k-mesh, at points where the ground state's bands lie at or near their edges, and where its own levels pointed to a narrower gap. So a place that symmetry doesn't fix is usually taken from those bands, and is only rough.", "The change that spin–orbit coupling makes to the gap is from HSE06 made self-consistent with it.", "Coordinates of k are in the reciprocal axes of the conventional cell."], "structure": {"cell": {"a": 5.409, "b": 8.323, "c": 13.387, "alpha": 88.66, "beta": 87.47, "gamma": 72.68}, "sites": [["Y", "2i", 0.0947, 0.2302, 0.3794], ["Y", "2i", 0.235, 0.2239, 0.8737], ["Te", "2i", 0.4484, 0.5724, 0.3626], ["Te", "2i", 0.458, 0.4465, 0.1157], ["S", "2i", 0.1115, 0.0852, 0.1261], ["S", "2i", 0.2688, 0.0786, 0.6213], ["O", "2i", 0.0487, 0.1886, 0.2176], ["O", "2i", 0.1069, 0.9788, 0.8939], ["O", "2i", 0.1316, 0.588, 0.1318], ["O", "2i", 0.1472, 0.1652, 0.7137], ["O", "2i", 0.1543, 0.9458, 0.5967], ["O", "2i", 0.154, 0.1965, 0.0439], ["O", "2i", 0.2204, 0.2065, 0.5396], ["O", "2i", 0.2581, 0.5638, 0.5781], ["O", "2i", 0.3087, 0.4033, 0.3314], ["O", "2i", 0.3498, 0.9449, 0.1393], ["O", "2i", 0.3918, 0.4065, 0.9623], ["O", "2i", 0.4114, 0.4202, 0.773], ["O", "2i", 0.45, 0.9922, 0.3669]], "relaxed_in": "r²SCAN", "starting_structure": "a guess, made by putting other elements into another crystal's structure, and relaxing or resizing it with learned potentials"}, "values": {"band_gap_eV": 5.13, "gap_type": "direct", "valence_top_at": "near k = (0.44, 0.29, −0.02)", "conduction_bottom_at": "near k = (0.44, 0.29, −0.02)", "least_direct_gap_eV": 5.13, "band_gap_with_spin_orbit_eV": 5.1, "least_direct_gap_with_spin_orbit_eV": 5.1}, "ground_state": {"method": "r²SCAN", "program": "dft", "energy_above_hull_meV_per_atom": 0, "band_gap_eV": 4.22, "band_gap_with_spin_orbit_eV": 4.19, "magnetic_order": "none"}, "run_times": {"this_property": ["HSE06 single point with band energies (38 atoms, 16 k-points, bands at 7 k-points): 40 s on 32 vCPUs (AMD EPYC).", "HSE06 single point with band energies (38 atoms, 8 k-points, bands at 3 k-points): 37 s on 16 vCPUs (AMD EPYC).", "HSE06+SOC single point with band energies (38 atoms, 8 k-points, bands at 3 k-points): 2.4 min on 32 vCPUs (AMD EPYC).", "Together these used 1.8 vCPU-hours."]}}